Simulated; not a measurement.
{"formula": "InZrF5", "space_group": "P2_1/c", "property": "effective masses", "method": {"name": "r²SCAN without spin–orbit coupling or phonons, as the bare bands' conductivity masses, averaged over each edge's carriers at 300 K", "program": "The DFT code and BoltzTraP2 26.3.1", "known_error": "We have no test on bands as narrow as its holes', whose masses depend strongly on the functional, and whose real carriers often hop as small polarons, while in our tests the electrons' masses of 12 semiconductors were 8% off HSE06's."}, "notes": ["A carrier's mass is the harmonic mean over directions.", "The distance to the next band is the least at one k-point, among the states within 0.1 eV of the edge.", "Spin–orbit coupling on its heavy atoms can change the masses markedly.", "Coordinates of k are in the reciprocal axes of the conventional cell.", "The remaining notes are on the crystal's structure and ground state.", "The gap of a halide in r²SCAN is typically 25 to 35% too narrow, by our tests."], "structure": {"cell": {"a": 7.361, "b": 7.972, "c": 7.894, "beta": 113.61}, "sites": [["In", "4e", 0.0185, 0.0951, 0.3006], ["Zr", "4e", 0.4871, 0.663, 0.662], ["F", "4e", 0.195, 0.7104, 0.5963], ["F", "4e", 0.226, 0.2178, 0.6793], ["F", "4e", 0.324, 0.0086, 0.9395], ["F", "4e", 0.477, 0.7128, 0.929], ["F", "4e", 0.485, 0.5627, 0.2051]], "relaxed_in": "r²SCAN", "starting_structure": "a guess, made by putting other elements into another crystal's structure, and relaxing or resizing it with learned potentials"}, "values": {"electron_mass_mₑ": 2.6, "electron_masses_by_direction_mₑ": {"along b": 1.5, "at 5° from c": 2.5, "at 5° from the normal to the bc plane": 14}, "electron_density_of_states_mass_mₑ": 5.5, "effective_density_of_conduction_states_at_300_K_per_cm3": 3.2e+20, "conduction_bottom_at": "near k = (0.11, 0, −0.23)", "distance_to_the_next_conduction_band_eV": 0.05, "hole_mass_mₑ": 5.6, "hole_masses_by_direction_mₑ": {"along b": 3.9, "at 3° from c": 4.5, "at 3° from the normal to the bc plane": 19}, "hole_density_of_states_mass_mₑ": 13, "effective_density_of_valence_states_at_300_K_per_cm3": 1.1e+21, "valence_top_at": "near k = (0.42, 0.25, −0.08)", "distance_to_the_next_valence_band_eV": 0.0}, "ground_state": {"method": "r²SCAN", "program": "dft", "energy_above_hull_meV_per_atom": 6, "magnetic_order": "none"}, "run_times": {"this_property": ["r²SCAN single point with band energies, 6 runs (28 atoms, 3×3×3 k-mesh): from 14 s (bands at 46 k-points) to 46 s (bands at 320 k-points) on 16 vCPUs (AMD EPYC), summing to 3.5 min.", "r²SCAN single point with band energies (28 atoms, 3×3×3 k-mesh, bands at 2 k-points): 14 s on 4 vCPUs (AMD EPYC).", "BoltzTraP2, band interpolation and Boltzmann transport (28 atoms, 6 bands, 703 irreducible k-points): 18 s on 4 vCPUs (Intel Xeon).", "Together these used 59 vCPU-minutes."]}}